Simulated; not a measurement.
{"film": "amorphous In–Ga–Zn oxide (In:Ga:Zn = 1:3:2)", "defect": "one added O", "series": "Added O atoms in amorphous In–Ga–Zn oxide (In:Ga:Zn = 1:3:2), from site to site", "method": "Plane-wave PAW DFT in our DFT code, at the one k-point (¼, ¼, ¼) and at the film's own fixed lattice. r²SCAN found the structures, with the middle of a smooth cutoff at 330 eV in the searches and then at 540 eV. HSE06, DD-PBE0 and HISS are single points at those structures, at 510 eV. DD-PBE0 has 1/ε∞ = 0.294 of exact exchange, by the film's calculated ε∞, and HISS is a double range-separated hybrid. An even number of electrons was relaxed without spin, and then tested for a lower magnetic state in r²SCAN, but in the hybrids only at a peroxide's saddles with a narrow gap. \"HSE06, relaxed\" is no single point, but has each structure converged again in HSE06. At each charge DFT relaxed starting structures about the site. Where a first round of those gave a form of the wanted sort, with an even number of electrons, a learned potential proposed more. The lowest form of that sort was taken, which needn't be the lowest in the cell. Where hops were searched, it then settled, step by step, into any lower minimum that it reaches with its charge kept, either over less than 0.2 eV or, if that minimum is no hop away, by a way no higher than its lowest hop. The film wasn't annealed about it. At −2 the added O is an oxide ion like the rest, and is taken to be the one that is left over when all O are matched to the perfect film's sites by the least movement. At 0 two O are bonded, as a peroxide. The first starts lay within about 3.5 Å of the chosen O, and were followed wherever they relaxed to. The charge −1, which has one hole within 4.2 Å of the added O, was searched from their forms. A single hole counts as trapped if two atoms have at least 0.45 of its spin in r²SCAN, by Hirshfeld's moments. r²SCAN tends to spread a hole, and to distort the film too little about it. It may find none where a hybrid would, and the hybrids' single points may bind one too weakly. That, or a missed form, would make the correlation energy U too low. So a hole was also relaxed in HSE06 directly, with the metals pushed back from one O near the defect, and the spin set there. It began from r²SCAN's lowest minimum, or from the form with no hole, and r²SCAN's starts may include its result. In \"HSE06, relaxed\", levels and comparisons between sites take the lower of the two forms, unless that hole went over 4.2 Å away. Where it's over 0.1 eV the lower, those comparisons leave out the other methods' values that involve this charge, as a film's means always do. They leave out those values in every method where HSE06's hole didn't stay at the defect, and r²SCAN's lies over 0.2 eV above one that spread or went elsewhere. A hop moves the defect by over 1.5 Å, or changes which anions are bonded to each other. It keeps its charge all the way, and in r²SCAN has a barrier back of at least 0.15 eV. Ways on which the charge leaves for a band weren't aimed at, and don't count. An oxide ion often moves by pushing on the next, so any O within 3 Å of it may make that move. But where the spare's own place moves no more than 1.5 Å, it's called a rearrangement, and isn't ranked among the ion's hops. A peroxide's paths were searched without spin, so a lower one on which its two holes part would be missed. A hop's barrier is r²SCAN's highest saddle over the start, with no zero-point energy or correction for images. Where it has several, those within 0.1 eV of that one were tested too, and some lower ones, as where its prefactor is large. So was every saddle at which a peroxide's bond is over 1.6 Å long, or shared with a third O, as the hybrids raise those. Its rate adds the waiting time over any of them that lengthens the wait by a quarter or more in some method. An untested one may still be the slowest. A rate is along that one way, and counts no time in any minimum but the start. A hop's end may fall further. A single hop may be undone, so these aren't the activation energies of diffusion. Climbing-image nudged elastic bands (NEBs) ran towards the likeliest neighbouring minima. A saddle was sought at each hump, and any that converged was relaxed down both sides, until saddles, or NEBs with no hump, joined the two ends, or a few rounds had run. The lowest hops found are given, with each sort of end in turn. Rates are from harmonic transition-state theory with quantum modes and no thermal expansion, times Skodje and Truhlar's tunnelling factor for a parabolic barrier. A prefactor is one saddle's rate divided by exp(−barrier/kT), so it includes the zero-point energy, which the barrier leaves out. Every method's rate has r²SCAN's prefactor, in which any other mode within 15 cm⁻¹ of zero counts as 15. The modes are the whole cell's, at the lower cutoff. Structures and charges are r²SCAN's. A way that was still unjoined after a few rounds of NEBs was dropped, unless those put it under every joined hop, in which case more were run. In, Ga and Zn count as bonded to O, F or N within 2.65, 2.35 and 2.5 Å, and to Cl within 0.35 more. Two anions are bonded within 2.1 Å, or 2.3 with Cl. A metal's count of O leaves out an added O₂. Its bond to O is broken or made if it passes that length by 0.15 Å on both sides.", "film's_making": "The film is modelled by 8 cubic, periodic and stoichiometric cells of 168 atoms, with no surface and no hydrogen of their own. A learned potential cooled each from a melt, at 10 K/ps from 1,900 to 700 K, at no pressure. r²SCAN relaxed the cells to zero pressure, though a cube keeps a shear stress of about 1 GPa, and aged them: it put a vacancy (neutral, and +2) or a proton at each O, or a hydride beside each metal atom, relaxed, undid that and relaxed again, and kept any form that was over 0.04 eV lower with no O–O or metal–metal bond. A wider search can still find lower ones. A sputtered or ALD film isn't made so, and its structure may differ.", "known_errors": "At 14 sites of seven such defects in two compositions, r²SCAN's search was repeated with about twice the starts and paths. Two, of F and Cl in an O's place, found lower starts and hadn't ended. Of the others' 14 lowest barriers, eight stayed within 0.05 eV, and six fell, by 3 to 23%, so a lower hop is often missed. Converged again in cells four times as large, in r²SCAN at the lower cutoff, 13 barriers moved by 0.06 eV (root mean square; 4% of their mean), and one of them by about 20%. Another, which moves 26 atoms, didn't converge there. At the same structures, 94 r²SCAN barriers, none of them O₂'s, differed in VASP by 0.05 eV (root mean square; 4% of their mean), and the oxide ion's by 9%. Against the RPA at the same structures, 131 barriers of F, Cl, N₂ and the oxide ion differed by 8% in r²SCAN, 4% in HSE06, 5% in DD-PBE0 and 14% in HISS (root mean squares, over their mean of 1.3 eV). But 31 of a peroxide were on average 5% under the RPA's in r²SCAN, and 28% over it in HSE06, 33% in DD-PBE0 and 55% in HISS. These defects' prefactors weren't tested, and nor was the harmonic approximation.", "lab_check": "We know of no measured barrier or rate that is surely this defect's, so these values are unchecked.", "cell": {"atoms": "In12 Ga36 Zn24 O96", "side_Å": 12.77, "film's_density_g/cm³": 5.48}, "site": "cell 6, site 134, an O that was chosen at random, apart from its cell's others", "charges": [{"charge": "−2", "start": {"it_is": "an oxide ion", "its_anions": [{"atom": "O", "its_metals_(and_how_many_O_each_has)": "Ga at 1.80 Å (4 O), In at 2.09 Å (5 O), Zn at 2.09 Å (5 O)", "Bader_charge_e": -1.29}]}, "other_charges'_lowest_forms,_with_electrons_at_the_conduction_edge": {"0": {"away_Å": 2.0, "over_this_start,_with_that_move_but_no_barrier_eV": {"r²SCAN": 2.31, "HSE06": 2.74, "DD-PBE0": 3.73, "HISS": 3.74, "HSE06, relaxed": 2.81}}, "−1": {"away_Å": 0.2, "over_this_start,_with_that_move_but_no_barrier_eV": {"HSE06, relaxed": 1.92}}}, "search": "22 relaxations at neighbouring places, 23 NEBs and 21 saddles, some of which may be the same", "hops": [{"hop": "the spare oxide ion moves on", "the_spare's_place_moves,_whichever_O_takes_it,_by_Å": 1.7, "saddles_on_the_way": 2, "film's_change": {"furthest_move": "O by 1.70 Å", "move_over_0.5_Å": "4 O and 3 Zn", "bonds_broken": "1 Ga–O and 6 Zn–O", "bonds_made": "1 Ga–O and 3 Zn–O"}, "saddle": {"its_unstable_mode_moves_most": "Zn", "moving_O's_metals": "Zn at 2.00 Å (5 O), Ga at 2.05 Å (5 O), In at 2.11 Å (5 O), Zn at 2.39 Å (4 O)", "atoms_within_3.5_Å_of_the_moving_O_xyz": "O 0.00 0.00 0.00; Zn 1.23 1.25 -0.95; Ga -0.11 -1.06 -1.75; In -1.83 1.03 -0.05; Zn 0.53 0.24 2.32; O 1.82 -1.13 -1.40; O -0.52 2.25 -1.25; O -2.66 -0.84 0.68; O -1.94 -0.80 -1.96; O 2.35 0.22 1.74; O -0.04 -2.90 -1.28; O 2.22 2.65 -0.01", "imaginary_wavenumber_cm⁻¹": 86}, "end": {"it_is": "an oxide ion", "its_anions": [{"atom": "O", "its_metals_(and_how_many_O_each_has)": "Ga at 1.81 Å (4 O), Zn at 2.01 Å (4 O), In at 2.14 Å (5 O)", "Bader_charge_e": -1.32}]}, "end_over_the_start_eV": {"r²SCAN": 0.73, "HSE06": 0.83, "DD-PBE0": 0.88, "HISS": 1.01, "HSE06, relaxed": 0.83}, "barrier_eV": {"r²SCAN": 1.04, "HSE06": 1.16, "DD-PBE0": 1.22, "HISS": 1.38, "HSE06, relaxed": 1.16}, "barrier's_range_across_methods": {"eV": 0.34, "percent_of_their_mean": 29}, "zero-point_change_eV": -0.08, "rates": {"100 °C": {"prefactor_THz": 240.0, "log10_of_the_rate_per_second": {"r²SCAN": 0.4, "HSE06": -1.2, "DD-PBE0": -2.1, "HISS": -4.3, "HSE06, relaxed": -1.3}, "range_in_decades": 4.6}, "250 °C": {"prefactor_THz": 170.0, "log10_of_the_rate_per_second": {"r²SCAN": 4.2, "HSE06": 3.1, "DD-PBE0": 2.5, "HISS": 0.9, "HSE06, relaxed": 3.0}, "range_in_decades": 3.3}, "400 °C": {"prefactor_THz": 150.0, "log10_of_the_rate_per_second": {"r²SCAN": 6.4, "HSE06": 5.5, "DD-PBE0": 5.0, "HISS": 3.8, "HSE06, relaxed": 5.5}, "range_in_decades": 2.6}}}, {"hop": "the spare oxide ion moves on", "the_spare's_place_moves,_whichever_O_takes_it,_by_Å": 5.93, "saddles_on_the_way": 6, "film's_change": {"furthest_move": "O by 2.06 Å", "move_over_0.5_Å": "5 O, 2 Ga and 1 In", "bonds_broken": "1 In–O, 2 Ga–O and 4 Zn–O", "bonds_made": "3 Ga–O and 3 Zn–O"}, "saddle": {"its_unstable_mode_moves_most": "O", "moving_O's_metals": "Ga at 1.86 Å (5 O), In at 2.02 Å (6 O)", "atoms_within_3.5_Å_of_the_moving_O_xyz": "O 0.00 0.00 0.00; Ga 1.48 0.83 -0.77; In -0.36 -1.98 0.17; Ga 0.70 0.04 2.41; O 1.74 1.25 1.31; O -0.50 -1.35 2.25; O 1.24 -0.22 -2.36; Zn -0.75 -0.38 -2.60; O -2.00 1.04 -1.88; Zn -1.02 2.61 -1.09; O 0.86 2.40 -1.61; O -1.69 -2.12 -1.57; O -1.20 2.98 0.80; O 1.10 -2.87 -1.29", "imaginary_wavenumber_cm⁻¹": 119}, "end": {"it_is": "an oxide ion", "its_anions": [{"atom": "O", "its_metals_(and_how_many_O_each_has)": "Ga at 1.91 Å (5 O), Ga at 1.99 Å (5 O), In at 2.03 Å (5 O)", "Bader_charge_e": -1.29}]}, "end_over_the_start_eV": {"r²SCAN": 1.33, "HSE06": 1.39, "DD-PBE0": 1.43, "HISS": 1.64, "HSE06, relaxed": 1.38}, "barrier_eV": {"r²SCAN": 1.55, "HSE06": 1.58, "DD-PBE0": 1.62, "HISS": 1.79, "HSE06, relaxed": 1.58}, "barrier's_range_across_methods": {"eV": 0.24, "percent_of_their_mean": 15}, "zero-point_change_eV": -0.03, "rates": {"100 °C": {"prefactor_THz": 24.0, "log10_of_the_rate_per_second": {"r²SCAN": -7.6, "HSE06": -8.0, "DD-PBE0": -8.5, "HISS": -10.8, "HSE06, relaxed": -8.0}, "range_in_decades": 3.2}, "250 °C": {"prefactor_THz": 21.0, "log10_of_the_rate_per_second": {"r²SCAN": -1.6, "HSE06": -1.9, "DD-PBE0": -2.3, "HISS": -3.9, "HSE06, relaxed": -1.9}, "range_in_decades": 2.3}, "400 °C": {"prefactor_THz": 20.0, "log10_of_the_rate_per_second": {"r²SCAN": 1.7, "HSE06": 1.4, "DD-PBE0": 1.2, "HISS": -0.1, "HSE06, relaxed": 1.5}, "range_in_decades": 1.8}}}], "barriers_of_the_other_hops_that_were_found,_in_r²SCAN_at_the_lower_cutoff_eV": [1.63, 1.69, 2.17, 2.2]}, {"charge": "0", "start": {"it_is": "a peroxide ion", "bonds": ["O–O at 1.499 Å"], "its_anions": [{"atom": "O", "its_metals_(and_how_many_O_each_has)": "Ga at 1.88 Å (4 O), In at 2.20 Å (5 O)", "Bader_charge_e": -0.75}, {"atom": "O", "its_metals_(and_how_many_O_each_has)": "Zn at 1.99 Å (6 O)", "Bader_charge_e": -0.66}]}, "other_charges'_lowest_forms,_with_electrons_at_the_conduction_edge": {"−1": {"away_Å": 2.2, "over_this_start,_with_that_move_but_no_barrier_eV": {"HSE06, relaxed": -0.89}}, "−2": {"away_Å": 2.0, "over_this_start,_with_that_move_but_no_barrier_eV": {"r²SCAN": -2.31, "HSE06": -2.74, "DD-PBE0": -3.73, "HISS": -3.74, "HSE06, relaxed": -2.81}}}, "search": "36 relaxations at neighbouring places, 11 NEBs and 15 saddles, some of which may be the same", "hops": [{"hop": "the O–O bond passes to another pair of O", "saddles_on_the_way": 2, "film's_change": {"furthest_move": "O by 2.38 Å", "move_over_0.5_Å": "2 O", "bonds_broken": "1 Ga–O", "bonds_made": "1 Ga–O and 1 Zn–O"}, "saddle": {"its_unstable_mode_moves_most": "O", "bonds": ["O–O at 2.057 Å", "O–O at 2.091 Å"], "its_anions": [{"atom": "O", "its_metals_(and_how_many_O_each_has)": "Ga at 1.84 Å (4 O), Zn at 2.11 Å (5 O), In at 2.23 Å (6 O)", "Bader_charge_e": -1.05}, {"atom": "O", "its_metals_(and_how_many_O_each_has)": "Zn at 2.13 Å (5 O), Ga at 2.16 Å (5 O), In at 2.23 Å (6 O)", "Bader_charge_e": -0.73}, {"atom": "O", "its_metals_(and_how_many_O_each_has)": "Ga at 1.86 Å (5 O), In at 2.20 Å (6 O), Zn at 2.22 Å (5 O)", "Bader_charge_e": -1.04}], "moving_O's_metals": "Zn at 2.13 Å (5 O), Ga at 2.16 Å (5 O), In at 2.23 Å (6 O)", "atoms_within_3.5_Å_of_the_moving_O_xyz": "O 0.00 0.00 0.00; O 1.24 1.00 1.31; O -1.34 -1.22 -1.04; Zn -0.55 1.94 0.70; Ga -0.17 -0.29 -2.14; In -0.36 -2.08 0.73; O -0.78 1.46 -2.31; O -1.83 -1.28 1.90; Ga 2.76 1.05 0.28; O 1.11 -2.84 -0.49; O -2.48 1.87 0.16; O 1.69 -0.59 -2.56; O 2.31 1.79 -1.37; O 0.68 -1.67 2.79; Zn 2.57 -1.93 -1.21", "imaginary_wavenumber_cm⁻¹": 259}, "end": {"it_is": "a peroxide ion", "bonds": ["O–O at 1.493 Å"], "its_anions": [{"atom": "O", "its_metals_(and_how_many_O_each_has)": "Ga at 1.86 Å (4 O), In at 2.21 Å (6 O)", "Bader_charge_e": -0.76}, {"atom": "O", "its_metals_(and_how_many_O_each_has)": "Zn at 1.98 Å (4 O), In at 2.42 Å (6 O)", "Bader_charge_e": -0.66}]}, "end_over_the_start_eV": {"r²SCAN": 0.04, "HSE06": 0.03, "DD-PBE0": 0.01, "HISS": 0.0, "HSE06, relaxed": 0.02}, "barrier_eV": {"r²SCAN": 0.95, "HSE06": 1.46, "DD-PBE0": 1.56, "HISS": 1.79, "HSE06, relaxed": 1.41}, "barrier's_range_across_methods": {"eV": 0.84, "percent_of_their_mean": 59}, "zero-point_change_eV": -0.06, "rates": {"100 °C": {"prefactor_THz": 17.0, "log10_of_the_rate_per_second": {"r²SCAN": 0.4, "HSE06": -6.5, "DD-PBE0": -7.9, "HISS": -11.0, "HSE06, relaxed": -5.8}, "range_in_decades": 11.4}, "250 °C": {"prefactor_THz": 13.0, "log10_of_the_rate_per_second": {"r²SCAN": 4.0, "HSE06": -0.9, "DD-PBE0": -1.9, "HISS": -4.2, "HSE06, relaxed": -0.5}, "range_in_decades": 8.1}, "400 °C": {"prefactor_THz": 12.0, "log10_of_the_rate_per_second": {"r²SCAN": 6.0, "HSE06": 2.1, "DD-PBE0": 1.4, "HISS": -0.4, "HSE06, relaxed": 2.5}, "range_in_decades": 6.3}}, "notes": ["At the saddle, in HSE06, DD-PBE0 and HISS, it's at least partly spin-polarised, though the structure was found without spin."]}], "barriers_of_the_other_hops_that_were_found,_in_r²SCAN_at_the_lower_cutoff_eV": [1.44, 1.47, 1.59, 1.62, 2.37], "notes": ["In r²SCAN, HSE06, DD-PBE0, HISS and relaxed HSE06, another charge's lowest form lies under the top of every hop that was found, so it may sooner change its charge in a film that has free electrons. Doing so in place may take more."]}], "note_on_the_runs": "A run of rough relaxations has up to four, with the time of all and the steps of the longest.", "run_times": ["rough r²SCAN relaxations of a search, in our DFT code, 15 runs (169 atoms): 308 to 1,900 s each on 4 vCPUs (AMD EPYC, Intel Xeon).", "rough r²SCAN bands, with their saddles and descents, in our DFT code, 34 runs (169 atoms): 196 to 8,630 s each on 4 vCPUs (AMD EPYC, Intel Xeon).", "r²SCAN saddle search and single point, in our DFT code, 3 runs (169 atoms): 219 to 538 s each on 8 vCPUs (AMD EPYC, Intel Xeon).", "single points in HSE06, DD-PBE0, HISS, with the search for lower states, in our DFT code, 3 runs (169 atoms): 39 to 45 s each on one H100.", "HSE06 saddle search and single point, in our DFT code, 2 runs (169 atoms): 28 to 46 s each on one H100.", "r²SCAN relaxation and single point, in our DFT code, 3 runs (169 atoms): 182 to 331 s each on 8 vCPUs (AMD EPYC, Intel Xeon).", "single points in HSE06, DD-PBE0, HISS, with the search for lower states, in our DFT code, 2 runs (169 atoms): 600 to 2,150 s each on 16 vCPUs (AMD EPYC, Intel Xeon).", "HSE06 relaxation and single point, in our DFT code (169 atoms): 617 s on 16 vCPUs (Intel Xeon).", "the whole cell's rough r²SCAN force constants, by finite differences, in our DFT code, 6 runs (169 atoms): 170 to 208 s each on one H100.", "HSE06 relaxation and single point, in our DFT code, 2 runs (169 atoms): 21 to 32 s each on one H100.", "single points in HSE06, DD-PBE0, HISS, with the search for lower states, in our DFT code (169 atoms): 7,858 s on 32 vCPUs (Intel Xeon).", "HSE06 saddle search and single point, in our DFT code (169 atoms): 1,591 s on 16 vCPUs (Intel Xeon).", "single points in r²SCAN, HSE06, DD-PBE0, HISS, with the search for lower states, in our DFT code, 2 runs (169 atoms): 49 to 55 s each on one H100."]}